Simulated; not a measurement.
{"formula": "CsLu2F7", "space_group": "Cmmm", "property": "orbital make-up of the electronic states", "method": {"name": "r²SCAN, with Löwdin's projections of the states", "program": "our DFT code", "known_error": "In our tests on 61 crystals, our DFT code and VASP agreed within 0.05 eV on a centre and 1 point on a share nine times in ten, but another choice of orbitals often changes a share by 10 to 60% of itself, and typically moves a centre by 0.1 eV, or by 0.3 for an early metal's d and 0.7 for a metal's p."}, "notes": ["Our DFT code projects the states on free atoms' orbitals, made orthogonal by Löwdin's method, and our own script averages over energy, so counts and shares are approximate.", "A shell's centre is the mean energy of the middle 80% of its filled states, over all its element's atoms, and its marks are the means around their 10% and 90% points. Its count includes its share of the bonds, so a formally empty shell has one too.", "What a shell has below the lowest energy that is counted, as in the 2s bands of N, O and F, is left out, so its count can be short.", "Energies are from the valence-band top, and states are counted down to −12 eV, or −17 for Cs 5p. A shell may have gaps between its marks, so its centre is a mean and needn't be a level. Weight in a distant band can pull a mark far out, and the centre too.", "The shares of the highest filled and the lowest empty state are means over any states that are degenerate with them. Those within 0.3 eV can differ, since a flatter band nearby can outweigh that state.", "The empty d shell of Cs isn't projected on, so the other atoms' shares take in part of that weight.", "The d shell of Lu is wide enough to take in part of the neighbours' states, so its weight in the filled states can be too high.", "r²SCAN puts Lu's filled 4f levels too high, so their centre is too shallow, and their share of the highest filled states can be too high.", "These states are calculated without spin–orbit coupling, which would split Cs 5p and Lu 4f.", "The remaining notes are on the crystal's structure and ground state.", "r²SCAN puts Lu's filled 4f levels above fluorine's 2p band, so a fluoride's gap can be too narrow in r²SCAN. In our tests two Lu fluorides' gaps lay 1.2 to 1.3 eV under those with Y in place of Lu, against 0.2 to 0.3 in HSE06.", "The gap of a halide in r²SCAN is typically 25 to 35% too narrow, by our tests."], "caution": "Some of these results are doubtful; see the notes after them.", "values": {"filled_shells": {"Cs 5p": {"electrons_per_atom": 5.9, "centre_eV": -4.48, "lower_mark_eV": -4.8, "upper_mark_eV": -2.5}, "Lu 5d": {"electrons_per_atom": 1.0, "centre_eV": -2.76, "lower_mark_eV": -3.9, "upper_mark_eV": -1.6}, "Lu 4f": {"electrons_per_atom": 14.0, "centre_eV": -0.39, "lower_mark_eV": -1.1, "upper_mark_eV": -0.2}, "F 2p": {"electrons_per_atom": 5.6, "centre_eV": -2.04, "lower_mark_eV": -3.3, "upper_mark_eV": -0.7}}, "shares_within_0.3_eV_of_the_valence_band_top_percent": {"Lu 4f": 79, "F 2p": 20, "the rest": 1}, "shares_within_0.3_eV_of_the_conduction_band_bottom_percent": {"Lu 5d": 4, "F 2p": 1, "the rest": 95}, "shares_of_the_highest_filled_state_percent": {"Lu 4f": 67, "F 2p": 32}, "shares_of_the_lowest_empty_state_percent": {"Lu 5d": 4, "the rest": 96}}, "structure": {"cell": {"a": 6.869, "b": 11.384, "c": 4.311}, "sites": [["Cs", "2a", 0, 0, 0], ["Lu", "4j", 0, 0.3086, 0.5], ["F", "2c", 0.5, 0, 0.5], ["F", "4i", 0, 0.3011, 0], ["F", "8q", 0.1889, 0.1493, 0.5]], "relaxed_in": "r²SCAN", "starting_structure": "a guess, made by putting other elements into another crystal's structure, and relaxing or resizing it with learned potentials"}, "ground_state": {"method": "r²SCAN", "program": "our DFT code", "energy_above_hull_meV_per_atom": 0, "magnetic_order": "none"}, "notes_on_the_results": {"notes": ["The highest energy at which Cs 5p holds most of the states is −4.28 eV, and the next band begins 0.25 eV above that.", "The rest of the states lies in shells that aren't named, such as most elements' outer s, or in no orbital, as between the atoms. At the conduction-band bottom it is so large that the named shells are a poor description. Most metals' empty p shells aren't projected on, so their neighbours' counts and shares take in part of that weight."]}, "run_times": {"this_property": ["Our DFT code, r²SCAN single point with density of states (10 atoms, 150 k-points, 1,300-point k-mesh for the density of states): 12 s on 16 vCPUs (AMD EPYC)."]}}